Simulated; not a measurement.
{"reaction": "Ga(C2H5)2I + HI → Ga(C2H5)I2 + C2H6", "what": "Protolysis in the gas: the I of HI takes the place of C2H5 on Ga, and that leaves with its H.", "about": "One reaction of two uncharged molecules in the gas. The first is a precursor for atomic layer or chemical vapour deposition, a fragment of one or the product of its earlier exchanges, and the other a co-reactant, etchant, by-product or radical that it may meet. Such reactions run where doses overlap, and are only analogues of those on a surface. The reaction was listed by rule, so the same pair may react faster in another way, and its molecules may never have been made. Each is taken as a monomer, though some, such as BH3 and many of Al's, dimerise. Formulas show which atoms are joined, and no multiple bonds.", "method": {"program": "PySCF 2.15.1, in Gaussian basis sets with density fitting. Elements beyond Kr have scalar-relativistic core potentials, and lighter ones no relativity.", "search": "The learned potential OrbMol-v2 searched each molecule's shapes, conformers and spins. It sought the path from random guesses with the bonds half made, and by drawing the free molecules together, and followed each saddle down on both sides. Isomers of one complex are taken to interconvert freely.", "structures": "The lowest few forms of each molecule and the lowest path's saddles were relaxed in ωB97X-D3(BJ), in def2-TZVP with def2-SVP on C and H. So were that path's intermediates, and the reactants' complex and the deepest one where the potential binds them by over 34 kJ/mol, in one whole spin. That functional also gave the harmonic vibrations (by finite differences), the dipoles, the Mayer bond orders and the Hirshfeld charges, whose free atoms are spherical, spin-restricted Hartree–Fock ones.", "energies": "Single points on those structures in def2-TZVPD, with no counterpoise correction. ωB97M-V is the main method, and each molecule has the spin that is lowest in it. Open shells are unrestricted, and so is a singlet saddle, pair's complex or molecule with a partly filled d shell, where ωB97X-D3(BJ) finds that lower. Those states were tested for stability only in that functional, from which the others start. The d⁰ molecules of Cr, Ru and Os were tested too, unless a doubt says otherwise, but are taken as open shells only where all four functionals prefer that by 8 kJ/mol or more, since exact exchange favours it. Other singlet molecules are restricted and untested. r²SCAN has no exact exchange, and usually puts barriers too low. Spin–orbit coupling is left out, but for the levels of free O, OH and halogen atoms, which are from separate first-order PBE0 runs in our DFT code.", "CCSD(T)": "On restricted Hartree–Fock orbitals with a frozen core, in def2-TZVPP, plus MP2's change on going to def2-QZVPP. It isn't extrapolated to a complete basis. Transition metals' outer s and p shells, and the d shells of Ga to Br and In to I, are correlated in these valence bases with no counterpoise correction, which overbinds their saddles and complexes (by up to 26 kJ/mol, or 39%, in a few tests in MP2).", "thermal_terms": "Ideal gases at 1 bar, of rigid rotors with unscaled harmonic vibrations, each in one conformer. The entropy of modes under about 100 cm⁻¹ is damped by Grimme's formula. All the methods share these terms.", "rates": "Transition-state theory from the free reactants over each saddle, with Eckart's tunnelling. That is in series with their meeting, as hard spheres 5 Å across, and with the products' parting, by detailed balance with such a meeting (or for a single product, with its falling apart at kT/h). They're forward rates, in the limit of high pressure, with any complex in a steady state. An error of 10 kJ/mol changes one eightfold at 300 °C. The shared entropies' error can be tenfold too, and isn't in the spread."}, "known_errors": ["Against measurements on small molecules, ωB97M-V missed three of our five marks. Its reaction enthalpies are off by 7 kJ/mol on average (8%) in 27 cases with no transition metal, which passed, and by 20 (24%) in 14 with one, which missed. Its 16 rates of abstraction are off threefold on average, which passed. Its 12 other rates are off twentyfold, and their changes between like cases by 106%, which missed. The worst are its only two of transition metals: Ti(NMe2)4 with NH3 is ten million times too slow, for no known reason, and Fe(CO)4 with H2, which changes spin, 20,000 times too fast. Its 20 activation energies are off by 7 kJ/mol (42%), which missed. In that order CCSD(T), which lacks that Ti case, is off by 6%, 16%, elevenfold, eightfold and 21%. Four more cases have no calculated rate. Nearly all the rates are of silanes and germanes, and none is of Mo, W, Ru, Rh or Ir, nor of an exchange between centres, a silylation, an addition to an oxo or a transfer of O.", "In 47 random cases with a rate, most of them small, a separate search from other random starts gave one over ten times higher in 1 (2%), by 300,000 times, and over ten times lower in 2.", "DFT refines only the potential's lowest saddle for a stage, unless that fails. "], "molecules": {"Ga(C2H5)2I": {"spin": "singlet", "reacting_bonds": ["Ga–C 1.96 Å, order 1.03"], "charges_e": ["Ga +0.46"], "dipole_D": 2.81, "symmetry_number": 2}, "HI": {"spin": "singlet", "reacting_bonds": ["H–I 1.61 Å, order 0.99"], "dipole_D": 0.51, "symmetry_number": 1}, "Ga(C2H5)I2": {"spin": "singlet", "reacting_bonds": ["Ga–I 2.46 Å, order 1.13"], "charges_e": ["Ga +0.39"], "dipole_D": 2.36, "symmetry_number": 1}, "C2H6": {"spin": "singlet", "reacting_bonds": ["H–C 1.10 Å, order 0.98"], "dipole_D": 0.0, "symmetry_number": 6}}, "reaction_enthalpy_at_298_K_kJ_mol": {"ωB97M-V": -138.1, "PW6B95-D3(BJ)": -147.1, "PBE0-D3(BJ)": -144.5, "r²SCAN-D4": -145.5, "CCSD(T)": -138.2, "range": "9.0 kJ/mol, 6% of their mean size", "signs": "agree"}, "of_which_zero_point_kJ_mol": 13.7, "reaction_entropy_at_298_K_J_mol_K": 10.3, "ωB97M-V_reaction_free_energy_at_1_bar_kJ_mol": {"100 °C": -142.0, "200 °C": -142.9, "300 °C": -143.6, "400 °C": -144.1}, "paths": [{"whole_spin": "singlet", "tries": 176, "path": "The lowest found. A lower one may exist.", "stages": [{"saddle_between": "the reactants' complex and the products' complex, by descents on the potential, whose saddle is like this one", "imaginary_mode_cm-1": "910i", "enthalpy_over_the_free_reactants_at_298_K_kJ_mol": {"ωB97M-V": 34.2, "PW6B95-D3(BJ)": 25.5, "PBE0-D3(BJ)": 12.2, "r²SCAN-D4": 9.2, "CCSD(T)": 25.4, "range": "25.0 kJ/mol, 117% of their mean size", "signs": "agree"}, "of_which_zero_point_kJ_mol": 0.9, "entropy_at_298_K_J_mol_K": -146.1, "parting": ["Ga–C 2.08 Å, order 0.76", "H–I 1.79 Å, order 0.62"], "forming": ["Ga–I 2.84 Å, order 0.40", "H–C 1.63 Å, order 0.19"], "other_bonds_between_the_two": ["Ga–H 1.89 Å, order 0.13"], "charge_on_the_first_reactants_atoms_e": 0.0, "structure_Å": "Ga 0.00 0.00 0.00; C -0.19 0.80 -1.77; H 0.52 0.29 -2.44; H 0.13 1.85 -1.71; C -1.62 0.69 -2.32; H -1.94 -0.36 -2.38; H -1.70 1.13 -3.33; H -2.34 1.22 -1.67; C 1.66 0.42 1.19; H 2.33 -0.05 0.44; H 2.00 1.46 1.24; C 1.78 -0.30 2.53; H 1.10 0.13 3.28; H 1.53 -1.37 2.44; H 2.81 -0.23 2.93; I -0.89 -2.25 0.53; I -1.43 1.80 1.67; H 0.24 1.18 1.46"}]}], "rates": {"°C": [100, 200, 300, 400], "log10_rate_constant_cm3_per_molecule_and_s": {"ωB97M-V": [-18.6, -17.6, -16.9, -16.3], "PW6B95-D3(BJ)": [-17.4, -16.6, -16.1, -15.6], "PBE0-D3(BJ)": [-15.6, -15.2, -14.9, -14.6], "r²SCAN-D4": [-15.2, -14.8, -14.6, -14.4], "CCSD(T)": [-17.4, -16.6, -16.1, -15.6], "range": [3.4, 2.8, 2.3, 1.9]}, "ωB97M-V_log10_chance_per_collision": [-9.0, -8.0, -7.3, -6.8], "ωB97M-V_limited_at_300_°C_by": "a saddle", "ωB97M-V_tunnelling_factor_at_the_highest_saddle": [1.7, 1.4, 1.3, 1.2]}, "run_times": ["search over shapes, conformers and spins, with the learned potential OrbMol-v2, 4 runs (2 to 16 atoms): 7 to 47 s each on 4 vCPUs (AMD EPYC, Intel Xeon).", "ωB97X-D3(BJ) relaxations and vibrations, and single points in four functionals, in PySCF, 2 runs (10 to 16 atoms): 595 to 732 s each on 8 vCPUs (AMD EPYC).", "ωB97X-D3(BJ) relaxations and vibrations, and single points in four functionals, in PySCF, 2 runs (2 to 8 atoms): 11 to 34 s each on 4 vCPUs (AMD EPYC).", "search for a reaction's path, with the learned potential OrbMol-v2, 2 runs (18 atoms): 595 to 874 s each on 16 vCPUs (AMD EPYC).", "ωB97X-D3(BJ) saddle search and vibrations, and single points in four functionals, in PySCF (18 atoms): 1,201 s on 8 vCPUs (Intel Xeon).", "CCSD(T) in a triple-zeta basis, and MP2 in that and a quadruple-zeta one, in PySCF, 2 runs (16 to 18 atoms): 2,020 to 4,860 s each on 32 vCPUs (AMD EPYC, Intel Xeon).", "CCSD(T) in a triple-zeta basis, and MP2 in that and a quadruple-zeta one, in PySCF, 2 runs (2 to 8 atoms): 5 to 32 s each on 4 vCPUs (AMD EPYC, Intel Xeon).", "CCSD(T) in a triple-zeta basis, and MP2 in that and a quadruple-zeta one, in PySCF (10 atoms): 1,248 s on 16 vCPUs (Intel Xeon)."]}